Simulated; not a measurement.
{"material": "C2/c ZrMo₂O₈(001) on P-62m CaP(10-10)", "family": "junctions of semiconductors and insulators", "design": {"substrate": "CaP", "film": "ZrMo2O8", "fit": 1}, "method": "One abrupt interface between two stoichiometric slabs in vacuum, at 0 K, with the film strained to the substrate. Indices are on the axes of each space group's standard setting. Each crystal was relaxed beforehand in r²SCAN+rVV10 in VASP. The learned potential PET-MAD ranked its faces and endings, and with D3 chose the arrangement, and but for magnetic metals and some other magnets set the film's thinning and inner displacements and each slab's far face, which DFT holds as they are. r²SCAN+rVV10 in our DFT code (PAW, 480 eV, dipole correction) relaxed up to 6 Å on each side of the interface, and the same atoms of each slab alone, for up to three pairs of endings. The values are those of the pair with the highest work of separation less the cost of its two cuts, which is the potential's less what the bare slabs gain in DFT. Band edges are those of the unstrained bulk crystals in HSE06, plus any spin–orbit shift from r²SCAN in VASP, lined up by the atoms' potentials in each slab's middle, and followed to the interface along any field there.", "check_against_measurements": {"summary": "The valence offsets were compared with published measurements on 103 pairs, whatever face was measured, and the conduction offsets on 40, many of them derived from measured gaps. They were 0.91 and 0.93 eV off (root mean square). Half of the valence offsets were within 0.38 eV, but 19 missed by over 1 eV, and the worst by 3.9 eV. Sorted afterwards, those with a face that is said to be made neutral by a partly filled plane, or with a warning of a field, did no better than predicting no change, and those with a gap of over 6 eV were about 1.2 eV off. The work and the dipole are unchecked. About a fifth of the library was added after this comparison: most of its magnets, ordered alloys and semimetals, every crystal of over 24 atoms, and those with Pr, Nd or a noble gas.", "properties": {"valence offset": {"bar": "missed, with a mean error in a change of 0.92 eV, against a bar of 0.35 and 1.76 for predicting no change", "least_change_taken_as_resolved": "0.95 eV"}, "conduction offset": {"bar": "missed, with a mean error in a change of 0.70 eV, against a bar of 0.35 and 1.42 for predicting no change", "least_change_taken_as_resolved": "0.95 eV"}}}, "warnings": ["Nothing tests how far the two crystals would react in time, or whether this interface could be grown. Other faces, endings or oxygen contents can give very different values."], "caution": "Some of these results are doubtful; see the notes after them.", "substrate": {"formula": "CaP", "space_group": "P-62m", "lattice_lengths_A": [7.626, 7.626, 5.704], "face": "(10-10)", "cells_in_the_ending": 1, "outer_planes_before_relaxing": "CaP₂, Ca at 0.3 Å, Ca₂P₂ at 2.4 Å", "on_the_relaxed_bare_face": "each element's outermost atom lies at a depth of 0.0 Å for Ca and 0.0 Å for P", "hse06_gap_eV": 1.03, "r2scan_rvv10_gap_without_spin_orbit_coupling_eV": 0.59, "spin_orbit_coupling_included": false, "bare_ionisation_energy_eV": 3.34, "bare_electron_affinity_eV": 2.31}, "film": {"formula": "ZrMo2O8", "space_group": "C2/c", "lattice_lengths_A": [11.479, 7.852, 7.46], "face": "(001)", "cells_in_the_ending": 1, "outer_planes_before_relaxing": "O₂, O₂ at 0.8 Å, ZrMo₂ at 1.2 Å, O₂ at 1.6 Å", "on_the_relaxed_bare_face": "each element's outermost atom lies at a depth of 0.0 Å for O, 1.2 Å for Zr and 1.3 Å for Mo", "note": "The lattice lengths are the unstrained crystal's, and the bare levels the strained film's.", "hse06_gap_eV": 4.33, "r2scan_rvv10_gap_without_spin_orbit_coupling_eV": 3.3, "spin_orbit_coupling_included": true, "bare_ionisation_energy_eV": 9.05, "bare_electron_affinity_eV": 4.72}, "fit": "2 cells of ZrMo₂O₈(001) on 2 of CaP(10-10), with [010] along [1-210], in 87.0 Å² and 228 atoms; the film is strained by −0.6% and −2.9% in the plane and +1.2% along its normal", "values": {"valence_offset_eV": -4.16, "conduction_offset_eV": -0.86, "work_of_separation_J_per_m2": 1.55, "shortest_distance_across_A": 2.24, "interface_dipole_eV": 1.55, "alignment": "staggered (type II), with the lower conduction edge in ZrMo₂O₈ and the higher valence edge in CaP"}, "standard_errors": {"valence_offset_eV": 0.2, "conduction_offset_eV": 0.2, "interface_dipole_eV": 0.2}, "definitions": {"valence_offset_eV": "The film's valence edge less the substrate's.", "conduction_offset_eV": "The film's conduction edge less the substrate's.", "work_of_separation_J_per_m2": "The energy to part the interface into two relaxed slabs, with the film still strained.", "shortest_distance_across_A": "The shortest distance between an atom of the substrate and one of the film.", "interface_dipole_eV": "How far joining raises the film's levels against the substrate's, from where a common vacuum level puts them.", "standard_errors": "Rough allowances for tied endings, a field in a slab, charge in r²SCAN's bands or a semimetal's gap on the k-mesh. They aren't statistical, and leave out the method's own error."}, "search": ["the learned potential PET-MAD, with D3's dispersion, relaxed 32 placings, and has a work of separation of 1.61 J/m² for this one", "CaP ends, before relaxing and in one cell of its face, in CaP₂, Ca at 0.3 Å, Ca₂P₂ at 2.4 Å", "ZrMo₂O₈ ends, before relaxing and in one cell of its face, in O₂, O₂ at 0.8 Å, ZrMo₂ at 1.2 Å, O₂ at 1.6 Å"], "other_endings": [], "bonding": "shortest distance across 2.24 Å (O–Ca, the film's atom first); contacts within 1.17 times their covalent radii and 0.7 Å of both atoms' shortest: O–Ca 14.9 per nm² at 2.24–2.71 Å, Mo–P 1.1 per nm² at 2.50 Å, Zr–P 1.1 per nm² at 2.81 Å", "structure": {"cell_A": [[0.0, 7.626, 0.0], [-11.408, 0.0, 0.0], [0.0, 0.0, 57.6]], "symbols": "Ca P P Ca Ca Ca P P Ca P P Ca Ca P P Ca Ca Ca P P Ca P P Ca Ca P P Ca Ca Ca P P Ca P P Ca Ca P P Ca Ca Ca P P Ca P P Ca Ca P P Ca Ca Ca P P Ca P P Ca Ca P P Ca Ca Ca P P Ca P P Ca Ca P P Ca Ca Ca P P Ca P P Ca Ca P P Ca Ca Ca P P Ca P P Ca O O O O Mo Zr Mo O O O O O O O O Mo Zr Mo O O O O O O O O Mo Zr Mo O O O O O O O O Mo Zr Mo O O O O O O O O Mo Zr Mo O O O O O O O O Mo Zr Mo O O O O O O O O Mo Zr Mo O O O O O O O O Mo Zr Mo O O O O O O O O Mo Zr Mo O O O O O O O O Mo Zr Mo O O O O O O O O Mo Zr Mo O O O O O O O O Mo Zr Mo O O O O", "substrate_atoms": 96, "positions_from_the_learned_potential_A": [[-2.85, 5.47, 6.77], [-1.11, 7.57, 6.8], [-4.6, 7.57, 6.81], [-5.7, 2.43, 7.05], [-5.71, 6.14, 9.01], [-2.85, 1.05, 8.94], [-1.73, 3.79, 8.89], [-3.98, 3.79, 8.89], [-5.7, 2.62, 11.0], [-1.15, 0.0, 11.15], [-4.56, 0.0, 11.15], [-2.85, 5.18, 11.31], [-2.85, 1.36, 13.19], [-1.15, 3.81, 13.35], [-4.56, 3.81, 13.35], [-5.7, 6.45, 13.52], [-5.7, 2.35, 15.55], [-2.85, 4.9, 15.55], [-1.73, 7.63, 15.55], [-3.97, 7.63, 15.55], [-5.7, 6.45, 17.59], [-1.15, 3.81, 17.76], [-4.56, 3.81, 17.76], [-2.85, 1.36, 17.92], [-2.85, 5.18, 19.8], [-1.15, 7.63, 19.96], [-4.56, 7.63, 19.96], [-5.7, 2.64, 20.12], [-5.7, 6.16, 22.16], [-2.85, 1.09, 22.16], [-1.73, 3.81, 22.16], [-3.97, 3.81, 22.16], [-5.7, 2.64, 24.19], [-1.15, 0.0, 24.36], [-4.56, 0.0, 24.36], [-2.85, 5.18, 24.52], [-2.89, 1.38, 26.41], [-1.17, 3.87, 26.49], [-4.54, 3.81, 26.58], [-5.69, 6.42, 26.74], [-5.76, 2.28, 28.71], [-2.76, 4.98, 28.89], [-1.8, 0.17, 28.86], [-4.02, 7.59, 28.82], [-5.95, 6.58, 31.01], [-1.22, 4.94, 31.39], [-4.67, 3.84, 30.95], [-3.21, 1.26, 31.3], [-8.56, 5.47, 6.77], [-6.82, 7.57, 6.8], [-10.3, 7.57, 6.81], [-11.41, 2.43, 7.05], [-0.0, 6.14, 9.01], [-8.56, 1.05, 8.94], [-7.43, 3.79, 8.89], [-9.68, 3.79, 8.89], [-11.41, 2.62, 11.0], [-6.85, 0.0, 11.15], [-10.26, 0.0, 11.15], [-8.56, 5.18, 11.31], [-8.56, 1.36, 13.19], [-6.85, 3.81, 13.35], [-10.26, 3.81, 13.35], [0.0, 6.45, 13.52], [0.0, 2.35, 15.55], [-8.56, 4.9, 15.55], [-7.44, 7.63, 15.55], [-9.67, 7.63, 15.55], [0.0, 6.45, 17.59], [-6.85, 3.81, 17.76], [-10.26, 3.81, 17.76], [-8.56, 1.36, 17.92], [-8.56, 5.18, 19.8], [-6.85, 7.63, 19.96], [-10.26, 7.63, 19.96], [0.0, 2.64, 20.12], [0.0, 6.16, 22.16], [-8.56, 1.09, 22.16], [-7.44, 3.81, 22.16], [-9.67, 3.81, 22.16], [0.0, 2.64, 24.19], [-6.85, 0.0, 24.36], [-10.26, 0.0, 24.36], [-8.56, 5.18, 24.52], [-8.52, 1.38, 26.35], [-6.84, 3.81, 26.52], [-10.27, 3.87, 26.45], [-0.01, 6.47, 26.82], [-11.39, 2.28, 28.45], [-8.58, 4.96, 28.71], [-7.44, 7.59, 28.67], [-9.62, 0.12, 28.71], [-11.24, 7.39, 31.08], [-6.82, 3.88, 30.7], [-11.06, 4.4, 30.13], [-9.5, 3.36, 32.53], [-6.25, 1.42, 50.83], [-9.21, 1.13, 50.68], [-9.62, 3.7, 49.8], [-6.2, 6.2, 50.08], [-5.16, 2.02, 49.57], [-1.96, 3.85, 49.61], [-10.2, 2.12, 49.54], [-9.1, 6.19, 49.89], [-5.64, 3.62, 49.18], [-0.37, 4.72, 48.38], [-8.78, 1.22, 48.33], [-10.61, 2.4, 47.59], [-7.55, 6.69, 47.55], [-7.61, 3.99, 46.96], [-9.96, 5.33, 46.79], [-9.11, 1.59, 46.43], [-0.1, 3.91, 46.4], [-8.23, 5.44, 46.39], [-7.37, 1.51, 46.11], [-3.96, 3.94, 45.81], [-9.83, 2.91, 45.34], [-6.83, 6.33, 45.22], [-8.57, 5.06, 44.44], [-11.27, 4.67, 44.31], [-5.82, 3.58, 43.8], [-8.06, 2.19, 43.49], [-7.1, 5.92, 43.3], [-9.55, 3.63, 43.23], [-6.32, 2.1, 43.17], [-11.07, 2.2, 42.97], [-1.96, 3.59, 42.69], [-7.85, 4.67, 42.15], [-10.55, 5.06, 42.02], [-6.59, 2.52, 41.25], [-9.3, 2.91, 41.12], [-3.78, 3.99, 40.59], [-6.07, 5.38, 40.31], [-10.83, 5.48, 40.1], [-7.59, 3.95, 40.04], [-10.04, 1.65, 39.98], [-9.09, 5.38, 39.78], [-11.34, 4.0, 39.48], [-5.87, 2.91, 38.96], [-8.58, 2.52, 38.83], [-4.61, 5.06, 38.06], [-7.32, 4.67, 37.93], [-1.95, 3.53, 37.39], [-9.8, 6.07, 37.2], [-8.9, 2.18, 36.93], [-5.62, 3.64, 36.93], [-8.05, 6.05, 36.98], [-7.18, 2.34, 36.41], [-9.59, 3.6, 36.33], [-9.62, 0.93, 35.75], [-6.45, 5.27, 35.82], [-8.35, 6.41, 35.1], [-5.39, 2.85, 34.3], [-0.08, 3.66, 33.95], [-8.02, 1.65, 33.45], [-6.87, 5.63, 34.0], [-3.68, 4.02, 33.67], [-6.23, 1.39, 33.66], [-5.19, 5.53, 33.33], [-7.75, 4.21, 33.64], [-7.58, 6.84, 32.78], [-5.3, 0.84, 32.23], [-0.54, 5.23, 50.83], [-3.5, 4.95, 50.68], [-3.91, 7.52, 49.8], [-0.5, 2.38, 50.08], [-10.86, 5.84, 49.57], [-7.66, 0.04, 49.61], [-4.5, 5.94, 49.54], [-3.4, 2.37, 49.89], [-11.34, 7.43, 49.18], [-6.08, 0.91, 48.38], [-3.08, 5.03, 48.33], [-4.91, 6.21, 47.59], [-1.85, 2.88, 47.55], [-1.91, 0.17, 46.96], [-4.26, 1.52, 46.79], [-3.4, 5.41, 46.43], [-5.8, 0.1, 46.4], [-2.53, 1.63, 46.39], [-1.66, 5.32, 46.11], [-9.66, 0.13, 45.81], [-4.12, 6.72, 45.34], [-1.12, 2.52, 45.22], [-2.87, 1.24, 44.44], [-5.57, 0.86, 44.31], [-0.12, 7.4, 43.8], [-2.36, 6.01, 43.49], [-1.4, 2.11, 43.3], [-3.84, 7.45, 43.23], [-0.62, 5.91, 43.17], [-5.37, 6.02, 42.97], [-7.66, 7.4, 42.69], [-2.15, 0.86, 42.15], [-4.85, 1.24, 42.02], [-0.89, 6.34, 41.25], [-3.6, 6.72, 41.12], [-9.48, 0.17, 40.59], [-0.37, 1.56, 40.31], [-5.12, 1.67, 40.1], [-1.89, 0.14, 40.04], [-4.34, 5.47, 39.98], [-3.38, 1.57, 39.78], [-5.64, 0.19, 39.48], [-0.17, 6.72, 38.96], [-2.87, 6.33, 38.83], [-10.32, 1.24, 38.06], [-1.61, 0.86, 37.93], [-7.55, 7.54, 37.61], [-4.2, 2.11, 36.99], [-3.12, 5.86, 36.93], [-11.34, 7.46, 36.88], [-2.43, 2.04, 36.77], [-1.37, 5.92, 36.64], [-3.6, 7.33, 36.25], [-3.94, 4.59, 35.76], [-0.86, 1.34, 35.59], [-2.7, 2.48, 34.81], [-11.13, 6.75, 34.81], [-6.03, 0.15, 34.82], [-2.27, 5.49, 33.91], [-1.13, 1.86, 33.73], [-9.43, 7.61, 33.82], [-0.48, 5.43, 33.63], [-10.68, 1.36, 32.88], [-1.64, 0.4, 32.83], [-2.23, 2.91, 32.56], [-10.23, 6.08, 32.66]], "relaxed_positions_A": [[-2.85, 5.47, 6.77], [-1.11, 7.57, 6.8], [-4.6, 7.57, 6.81], [-5.7, 2.43, 7.05], [-5.71, 6.14, 9.01], [-2.85, 1.05, 8.94], [-1.73, 3.79, 8.89], [-3.98, 3.79, 8.89], [-5.7, 2.62, 11.0], [-1.15, 0.0, 11.15], [-4.56, 0.0, 11.15], [-2.85, 5.18, 11.31], [-2.85, 1.36, 13.19], [-1.15, 3.81, 13.35], [-4.56, 3.81, 13.35], [-5.7, 6.45, 13.52], [-5.7, 2.35, 15.55], [-2.85, 4.9, 15.55], [-1.73, 7.63, 15.55], [-3.97, 7.63, 15.55], [-5.7, 6.45, 17.59], [-1.15, 3.81, 17.76], [-4.56, 3.81, 17.76], [-2.85, 1.36, 17.92], [-2.85, 5.18, 19.8], [-1.15, 7.63, 19.96], [-4.56, 7.63, 19.96], [-5.7, 2.64, 20.12], [-5.7, 6.16, 22.16], [-2.85, 1.09, 22.16], [-1.73, 3.81, 22.16], [-3.97, 3.81, 22.16], [-5.7, 2.64, 24.19], [-1.15, 0.0, 24.36], [-4.56, 0.0, 24.36], [-2.85, 5.18, 24.52], [-2.9, 1.38, 26.41], [-1.17, 3.87, 26.51], [-4.55, 3.82, 26.59], [-5.7, 6.44, 26.73], [-5.78, 2.32, 28.75], [-2.83, 5.0, 28.89], [-1.82, 0.19, 28.87], [-4.05, 7.62, 28.82], [-5.97, 6.55, 31.03], [-1.13, 4.84, 31.27], [-4.65, 3.85, 31.0], [-3.22, 1.26, 31.28], [-8.56, 5.47, 6.77], [-6.82, 7.57, 6.8], [-10.3, 7.57, 6.81], [-11.41, 2.43, 7.05], [-0.0, 6.14, 9.01], [-8.56, 1.05, 8.94], [-7.43, 3.79, 8.89], [-9.68, 3.79, 8.89], [-11.41, 2.62, 11.0], [-6.85, 0.0, 11.15], [-10.26, 0.0, 11.15], [-8.56, 5.18, 11.31], [-8.56, 1.36, 13.19], [-6.85, 3.81, 13.35], [-10.26, 3.81, 13.35], [0.0, 6.45, 13.52], [0.0, 2.35, 15.55], [-8.56, 4.9, 15.55], [-7.44, 7.63, 15.55], [-9.67, 7.63, 15.55], [0.0, 6.45, 17.59], [-6.85, 3.81, 17.76], [-10.26, 3.81, 17.76], [-8.56, 1.36, 17.92], [-8.56, 5.18, 19.8], [-6.85, 7.63, 19.96], [-10.26, 7.63, 19.96], [0.0, 2.64, 20.12], [0.0, 6.16, 22.16], [-8.56, 1.09, 22.16], [-7.44, 3.81, 22.16], [-9.67, 3.81, 22.16], [0.0, 2.64, 24.19], [-6.85, 0.0, 24.36], [-10.26, 0.0, 24.36], [-8.56, 5.18, 24.52], [-8.53, 1.36, 26.36], [-6.85, 3.81, 26.52], [-10.26, 3.86, 26.46], [-0.0, 6.48, 26.84], [-11.4, 2.32, 28.5], [-8.5, 4.96, 28.68], [-7.44, 7.61, 28.7], [-9.63, 0.14, 28.78], [-11.3, 7.4, 31.06], [-6.84, 3.87, 30.83], [-10.89, 4.52, 30.09], [-9.44, 3.29, 32.45], [-6.21, 1.39, 50.84], [-9.17, 1.1, 50.7], [-9.58, 3.67, 49.81], [-6.17, 6.17, 50.09], [-5.12, 1.99, 49.58], [-1.92, 3.82, 49.63], [-10.17, 2.09, 49.56], [-9.06, 6.16, 49.9], [-5.6, 3.59, 49.2], [-0.34, 4.69, 48.4], [-8.75, 1.19, 48.34], [-10.58, 2.37, 47.61], [-7.52, 6.67, 47.56], [-7.58, 3.96, 46.97], [-9.93, 5.3, 46.8], [-9.07, 1.56, 46.45], [-0.06, 3.88, 46.42], [-8.2, 5.41, 46.4], [-7.33, 1.48, 46.12], [-3.92, 3.91, 45.82], [-9.79, 2.88, 45.36], [-6.79, 6.31, 45.23], [-8.53, 5.03, 44.45], [-11.24, 4.64, 44.33], [-5.79, 3.55, 43.81], [-8.03, 2.16, 43.5], [-7.07, 5.89, 43.31], [-9.51, 3.61, 43.24], [-6.29, 2.07, 43.18], [-11.04, 2.18, 42.98], [-1.92, 3.56, 42.71], [-7.81, 4.64, 42.16], [-10.52, 5.03, 42.04], [-6.56, 2.49, 41.26], [-9.26, 2.88, 41.13], [-3.74, 3.96, 40.6], [-6.04, 5.35, 40.32], [-10.79, 5.45, 40.12], [-7.56, 3.92, 40.06], [-10.0, 1.62, 39.99], [-9.05, 5.35, 39.79], [-11.31, 3.97, 39.49], [-5.83, 2.88, 38.97], [-8.54, 2.49, 38.85], [-4.58, 5.03, 38.07], [-7.28, 4.64, 37.94], [-1.87, 3.51, 37.38], [-9.73, 6.1, 37.23], [-8.89, 2.17, 36.93], [-5.6, 3.63, 36.89], [-7.98, 6.04, 36.97], [-7.16, 2.33, 36.43], [-9.57, 3.61, 36.39], [-9.59, 0.95, 35.75], [-6.42, 5.24, 35.82], [-8.31, 6.42, 35.12], [-5.37, 2.81, 34.39], [-0.07, 3.62, 33.88], [-7.98, 1.57, 33.46], [-6.92, 5.54, 33.96], [-3.7, 4.0, 33.64], [-6.2, 1.35, 33.69], [-5.2, 5.44, 33.37], [-7.84, 4.11, 33.78], [-7.62, 6.77, 32.75], [-5.27, 0.81, 32.26], [-0.51, 5.2, 50.84], [-3.47, 4.92, 50.7], [-3.88, 7.49, 49.81], [-0.46, 2.35, 50.09], [-10.83, 5.81, 49.58], [-7.62, 0.01, 49.63], [-4.46, 5.91, 49.56], [-3.36, 2.35, 49.9], [-11.31, 7.4, 49.2], [-6.04, 0.88, 48.4], [-3.04, 5.0, 48.34], [-4.87, 6.18, 47.61], [-1.81, 2.85, 47.56], [-1.87, 0.14, 46.97], [-4.22, 1.49, 46.8], [-3.37, 5.38, 46.45], [-5.77, 0.07, 46.42], [-2.49, 1.6, 46.4], [-1.63, 5.29, 46.12], [-9.62, 0.1, 45.82], [-4.09, 6.69, 45.36], [-1.09, 2.49, 45.23], [-2.83, 1.21, 44.45], [-5.53, 0.83, 44.33], [-0.08, 7.37, 43.81], [-2.32, 5.98, 43.5], [-1.36, 2.08, 43.31], [-3.81, 7.42, 43.24], [-0.58, 5.88, 43.18], [-5.33, 5.99, 42.98], [-7.62, 7.37, 42.71], [-2.11, 0.83, 42.16], [-4.81, 1.21, 42.04], [-0.85, 6.31, 41.26], [-3.56, 6.69, 41.13], [-9.45, 0.15, 40.6], [-0.33, 1.53, 40.32], [-5.09, 1.64, 40.12], [-1.85, 0.11, 40.06], [-4.3, 5.44, 39.99], [-3.35, 1.54, 39.79], [-5.6, 0.16, 39.49], [-0.13, 6.69, 38.97], [-2.84, 6.31, 38.85], [-10.28, 1.21, 38.07], [-1.58, 0.83, 37.94], [-7.48, 7.52, 37.6], [-4.14, 2.13, 37.01], [-3.1, 5.84, 36.92], [-11.31, 7.43, 36.85], [-2.37, 2.02, 36.76], [-1.36, 5.91, 36.63], [-3.59, 7.33, 36.28], [-3.89, 4.6, 35.78], [-0.84, 1.29, 35.61], [-2.66, 2.46, 34.82], [-11.05, 6.68, 34.86], [-6.0, 0.1, 34.82], [-2.25, 5.44, 33.83], [-1.12, 1.84, 33.69], [-9.43, 7.58, 33.8], [-0.47, 5.4, 33.62], [-10.66, 1.33, 32.91], [-1.58, 0.37, 32.76], [-2.21, 2.89, 32.56], [-10.29, 6.07, 32.65]], "largest_force_eV_per_A": 0.065}, "notes_on_the_results": {"warnings": ["The slab of CaP carries a field, by which its levels are put 0.58 eV higher at the interface than in its middle. The values are less sure for that.", "In r²SCAN's narrower gaps the two crystals' bands overlap, so charge that passes between them may make the offsets too small.", "The joined cell has rearranged, moving an atom of Ca in CaP by 2.5 Å and an atom of O in ZrMo₂O₈ by 1.8 Å, and another search could end elsewhere.", "The crystals have begun to react or mix, and the values include that. These atoms have lost at least half of their shortest bonds to their own crystal, and are bonded to the other: 1 O of ZrMo₂O₈ (from Zr to Ca)."]}, "run_times": ["structure search with the learned potential PET-MAD and D3 (228 atoms): 467 s on 16 vCPUs (Intel Xeon).", "r²SCAN+rVV10 potentials and edges of a bulk crystal in our DFT code, 2 runs (12 to 22 atoms): 6 to 9 s each on 16 vCPUs (AMD EPYC).", "HSE06 band edges of a bulk crystal in our DFT code (12 atoms): 13 s on 16 vCPUs (AMD EPYC).", "HSE06 band edges of a bulk crystal in our DFT code (22 atoms): 20 s on 60 vCPUs (AMD EPYC).", "r²SCAN+rVV10 relaxation of a slab in our DFT code, 3 runs (96 to 228 atoms): 130 to 1,889 s each on 16 vCPUs (Intel Xeon).", "r²SCAN+rVV10 single point of a slab in our DFT code, 3 runs (96 to 228 atoms): 69 to 512 s each on 16 vCPUs (Intel Xeon)."]}